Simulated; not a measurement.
{"material": "P-42₁c Pd₄Se(100) on P2₁/c SrBiO₃(011)", "family": "metals on semiconductors and insulators", "design": {"substrate": "SrBiO3", "film": "Pd4Se", "fit": 1}, "method": "One abrupt interface between two stoichiometric slabs in vacuum, at 0 K, with the film strained to the substrate. Indices are on the axes of each space group's standard setting. Each crystal was relaxed beforehand in r²SCAN+rVV10 in VASP. The learned potential PET-MAD ranked its faces and endings, and with D3 chose the arrangement, and but for magnetic metals and some other magnets set the film's thinning and inner displacements and each slab's far face, which DFT holds as they are. r²SCAN+rVV10 in our DFT code (PAW, 480 eV, dipole correction) relaxed up to 6 Å on each side of the interface, and the same atoms of each slab alone, for up to three pairs of endings. The values are those of the pair with the highest work of separation less the cost of its two cuts, which is the potential's less what the bare slabs gain in DFT. Band edges are those of the unstrained bulk crystals in HSE06, plus any spin–orbit shift from r²SCAN in VASP, lined up by the atoms' potentials in each slab's middle, and followed to the interface along any field there.", "check_against_measurements": {"summary": "The barriers were compared with published measurements on 249 pairs, whatever face was measured and with a pair's two barriers related by its measured gap, and were 0.45 eV off for electrons and 0.53 for holes (root mean square), with the largest misses on wide gaps. Their differences between two substrates under one metal beat predicting none, though for electrons only narrowly without the gaps of over 5 eV, but those between two metals on one substrate didn't: they were 0.44 eV off against 0.38, though 70% of those measured at 0.2 eV or more had the right sign. The works were compared with those of 62 pairs, mostly from liquid drops on ceramics or glass and then raised by 28% (the median by which the solid metals' calculated surface energies exceed their liquids' measured surface tensions), and were 0.76 J/m² too high on average, most of all on nitrides, SiC and diamond, and their differences were worse than predicting none (1.04 against 0.54 J/m²). The dipole is unchecked. Where two metals' barriers were calculated to differ by 0.65 eV or more, the measured difference was typically a third of that, so a ranking of metals is the calculation's, and may not hold in real contacts. The 25 electron barriers that were calculated at 0.6 eV or less, with 1.5 eV or more for holes, were 0.5 eV too low on average. About a fifth of the library was added after this comparison: most of its magnets, ordered alloys and semimetals, every crystal of over 24 atoms, and those with Pr, Nd or a noble gas. Eleven electron barriers with those metals, seven of them Cr's, were then 0.77 eV off, or 0.43 without Cr on BN, which was 2.2 eV too low. Three more were stopped unfinished.", "properties": {"electron barrier": {"bar": "missed, with an error in a change of substrate of 0.63 eV, against a bar of 0.40 and 1.31 for predicting no change", "least_change_taken_as_resolved": "0.65 eV"}, "hole barrier": {"bar": "missed, with an error in a change of substrate of 0.80 eV, against a bar of 0.40 and 1.71 for predicting no change", "least_change_taken_as_resolved": "0.8 eV"}}, "failed": {"a barrier's change between two metals on one substrate": "an error of 0.44 eV, against a bar of 0.40 and 0.38 for predicting no change", "work of separation": "an error in a change of 1.04 J/m², against a bar of 0.45 and 0.54 for predicting no change"}}, "known_limit": "Against measurements of liquid metals on crystals with a gap, this method's works of separation did worse than predicting no change. They are those of ideal, clean faces, and can be many times the measured ones, above all on diamond, SiC and nitrides.", "warnings": ["Spin–orbit coupling may close or invert SrBiO₃'s gap, which these edges don't allow for, so they may be out by a few tenths of an eV.", "Nothing tests how far the two crystals would react in time, or whether this interface could be grown. Other faces, endings or oxygen contents can give very different values."], "caution": "Some of these results are doubtful; see the notes after them.", "substrate": {"formula": "SrBiO3", "space_group": "P2_1/c", "lattice_lengths_A": [5.937, 6.121, 10.35], "face": "(011)", "cells_in_the_ending": 1, "outer_planes_before_relaxing": "Bi, SrO at 0.9 Å, O₃ at 1.2 Å, SrO₂ at 1.6 Å (the cut goes through a plane of Bi₂, and leaves it partly filled, with Bi)", "on_the_relaxed_bare_face": "each element's outermost atom lies at a depth of 0.0 Å for Bi, 0.6 Å for O and 0.9 Å for Sr", "hse06_gap_eV": 1.09, "r2scan_rvv10_gap_without_spin_orbit_coupling_eV": 0.68, "spin_orbit_coupling_included": true, "bare_ionisation_energy_eV": 4.19, "bare_electron_affinity_eV": 3.1}, "film": {"formula": "Pd4Se", "space_group": "P-42_1c", "lattice_lengths_A": [5.255, 5.255, 5.677], "face": "(100)", "cells_in_the_ending": 1, "outer_planes_before_relaxing": "Pd, Pd₂ at 0.6 Å, Pd at 1.3 Å, Se at 2.0 Å", "on_the_relaxed_bare_face": "each element's outermost atom lies at a depth of 0.0 Å for Pd and 1.2 Å for Se", "note": "The lattice lengths are the unstrained crystal's, and the bare levels the strained film's.", "bare_work_function_eV": 4.87}, "fit": "2 cells of Pd₄Se(100) on 1 of SrBiO₃(011), with [001] along [100], in 62.1 Å² and 150 atoms; the film is strained by +4.6% and −0.5% in the plane and −2.4% along its normal", "values": {"electron_barrier_eV": 0.51, "hole_barrier_eV": 0.58, "work_of_separation_J_per_m2": 1.52, "shortest_distance_across_A": 2.02, "interface_dipole_eV": 1.26}, "standard_errors": {}, "definitions": {"electron_barrier_eV": "The substrate's conduction edge less the Fermi level.", "hole_barrier_eV": "The Fermi level less the substrate's valence edge.", "work_of_separation_J_per_m2": "The energy to part the interface into two relaxed slabs, with the film still strained.", "shortest_distance_across_A": "The shortest distance between an atom of the substrate and one of the film.", "interface_dipole_eV": "How far joining raises the film's levels against the substrate's, from where a common vacuum level puts them."}, "search": ["the learned potential PET-MAD, with D3's dispersion, relaxed 64 placings of 2 pairs of endings, and has a work of separation of 1.56 J/m² for this one", "SrBiO₃ ends, before relaxing and in one cell of its face, in Bi, SrO at 0.9 Å, O₃ at 1.2 Å, SrO₂ at 1.6 Å (the cut goes through a plane of Bi₂, and leaves it partly filled, with Bi)", "Pd₄Se ends, before relaxing and in one cell of its face, in Pd, Pd₂ at 0.6 Å, Pd at 1.3 Å, Se at 2.0 Å"], "other_endings": ["in the same DFT with Pd₄Se ending in Se, Pd at 0.7 Å, Pd₂ at 1.3 Å, Pd at 2.0 Å, which ranks 0.67 J/m² behind: electron barrier 0.47 eV, hole barrier 0.62 eV, dipole +1.57 eV and work of separation 0.84 J/m², with a bare work function of 5.14 eV for Pd₄Se and Pd–O nearest across (its joined cell's furthest atom, of Pd, moved 1.05 Å)"], "bonding": "shortest distance across 2.02 Å (Pd–O, the film's atom first); contacts within 1.17 times their covalent radii and 0.7 Å of both atoms' shortest: Pd–O 8.1 per nm² at 2.02–2.35 Å, Pd–Bi 4.8 per nm² at 2.67–2.81 Å, Pd–Sr 3.2 per nm² at 3.29–3.82 Å, Se–Sr 1.6 per nm² at 3.31 Å", "structure": {"cell_A": [[5.937, 0.0, 0.0], [-0.0, 10.457, 0.0], [0.0, 0.0, 51.2]], "symbols": "Bi O Sr O O O Sr O O Bi Bi O O Sr O O O Sr O Bi Bi O Sr O O O Sr O O Bi Bi O O Sr O O O Sr O Bi Bi O Sr O O O Sr O O Bi Bi O O Sr O O O Sr O Bi Bi O Sr O O O Sr O O Bi Bi O O Sr O O O Sr O Bi Bi O Sr O O O Sr O O Bi Bi O O Sr O O O Sr O Bi Se Pd Pd Pd Pd Se Pd Pd Pd Pd Se Pd Pd Pd Pd Se Pd Pd Pd Pd Se Pd Pd Pd Pd Se Pd Pd Pd Pd Se Pd Pd Pd Pd Se Pd Pd Pd Pd Se Pd Pd Pd Pd Se Pd Pd Pd Pd", "substrate_atoms": 100, "positions_from_the_learned_potential_A": [[2.87, 5.61, 6.9], [4.18, 4.19, 7.61], [3.03, 1.82, 7.94], [3.54, 7.27, 7.91], [1.29, 9.56, 8.14], [4.26, 10.22, 8.13], [5.91, 7.58, 8.39], [0.68, 2.35, 8.13], [1.33, 5.38, 8.28], [2.96, 9.07, 9.17], [5.84, 3.9, 9.16], [4.31, 2.64, 9.91], [5.21, 5.64, 10.09], [5.9, 0.49, 9.89], [1.85, 7.75, 10.41], [4.66, 8.67, 10.42], [2.43, 0.22, 10.52], [2.8, 5.45, 10.66], [1.18, 3.47, 10.8], [3.0, 2.06, 11.66], [5.91, 7.31, 11.72], [4.83, 0.92, 12.42], [3.05, 9.22, 12.65], [3.58, 4.03, 12.74], [1.25, 5.85, 12.93], [4.08, 6.94, 13.0], [0.08, 3.62, 13.15], [0.62, 8.96, 13.16], [1.72, 1.33, 13.44], [2.97, 5.52, 14.13], [0.0, 0.29, 14.13], [4.22, 9.71, 14.83], [5.32, 2.08, 15.11], [5.86, 7.41, 15.12], [1.86, 4.09, 15.27], [4.69, 5.19, 15.34], [2.35, 7.01, 15.52], [2.89, 1.82, 15.62], [1.11, 10.12, 15.84], [2.97, 8.96, 16.62], [0.0, 3.73, 16.62], [4.83, 7.8, 17.39], [3.05, 5.63, 17.61], [3.58, 0.45, 17.71], [1.25, 2.27, 17.89], [4.08, 3.36, 17.96], [0.08, 0.04, 18.11], [0.62, 5.38, 18.12], [1.72, 8.2, 18.4], [2.97, 1.94, 19.1], [-0.0, 7.16, 19.1], [4.22, 6.13, 19.79], [5.32, 8.95, 20.07], [5.86, 3.83, 20.08], [1.86, 0.51, 20.23], [4.69, 1.61, 20.3], [2.35, 3.42, 20.49], [2.89, 8.7, 20.58], [1.11, 6.53, 20.81], [2.97, 5.37, 21.58], [0.0, 0.15, 21.58], [4.83, 4.21, 22.35], [3.05, 2.05, 22.57], [3.58, 7.32, 22.67], [1.25, 9.14, 22.85], [4.08, 10.24, 22.92], [0.08, 6.92, 23.07], [0.62, 1.8, 23.08], [1.72, 4.62, 23.37], [2.97, 8.81, 24.06], [-0.0, 3.58, 24.06], [4.22, 2.54, 24.75], [5.32, 5.37, 25.03], [5.86, 0.25, 25.04], [1.86, 7.39, 25.2], [4.69, 8.48, 25.26], [2.35, 10.3, 25.45], [2.89, 5.11, 25.55], [1.11, 2.95, 25.77], [2.98, 1.83, 26.53], [0.03, 7.01, 26.57], [4.75, 0.55, 27.29], [3.06, 8.9, 27.51], [3.59, 3.69, 27.59], [1.29, 5.64, 27.73], [4.2, 6.7, 27.93], [0.1, 3.43, 28.01], [0.63, 8.65, 28.06], [1.63, 1.07, 28.26], [3.07, 5.3, 29.08], [5.88, 10.45, 28.98], [4.16, 9.47, 29.76], [5.19, 1.86, 29.89], [0.01, 7.24, 30.09], [1.73, 3.46, 30.47], [5.12, 4.84, 30.11], [2.46, 6.91, 30.6], [2.85, 1.25, 30.37], [1.12, 9.85, 30.75], [5.75, 3.28, 31.39], [3.9, 6.08, 44.3], [1.88, 7.25, 43.5], [4.79, 7.96, 43.06], [5.81, 5.39, 42.9], [2.9, 4.71, 42.57], [0.88, 3.46, 41.8], [2.95, 7.22, 41.04], [0.01, 6.78, 40.48], [4.79, 4.13, 40.4], [1.86, 4.66, 39.89], [3.9, 6.04, 39.18], [1.86, 7.42, 38.51], [4.82, 7.96, 37.96], [5.93, 5.34, 37.82], [2.91, 4.83, 37.33], [0.9, 3.36, 36.64], [3.1, 7.29, 35.84], [0.07, 6.76, 35.5], [4.75, 4.28, 35.33], [1.86, 4.52, 34.78], [3.59, 5.92, 33.78], [1.68, 7.59, 33.42], [4.83, 7.86, 33.15], [0.01, 5.41, 33.04], [2.56, 4.6, 32.09], [3.9, 0.85, 44.3], [1.88, 2.02, 43.5], [4.79, 2.73, 43.06], [5.81, 0.16, 42.9], [2.9, 9.94, 42.57], [0.88, 8.69, 41.8], [2.95, 1.99, 41.04], [0.01, 1.55, 40.48], [4.79, 9.36, 40.4], [1.86, 9.88, 39.89], [3.9, 0.81, 39.18], [1.86, 2.19, 38.51], [4.82, 2.73, 37.96], [5.93, 0.12, 37.82], [3.0, 10.04, 37.29], [0.99, 8.69, 36.58], [2.91, 2.05, 35.86], [5.72, 1.58, 35.51], [4.9, 9.54, 35.28], [1.99, 10.07, 34.72], [3.86, 10.37, 33.15], [1.35, 2.15, 33.43], [4.06, 2.37, 33.4], [0.29, 10.12, 32.64], [2.98, 8.68, 31.45]], "relaxed_positions_A": [[2.87, 5.61, 6.9], [4.18, 4.19, 7.61], [3.03, 1.82, 7.94], [3.54, 7.27, 7.91], [1.29, 9.56, 8.14], [4.26, 10.22, 8.13], [5.91, 7.58, 8.39], [0.68, 2.35, 8.13], [1.33, 5.38, 8.28], [2.96, 9.07, 9.17], [5.84, 3.9, 9.16], [4.31, 2.64, 9.91], [5.21, 5.64, 10.09], [5.9, 0.49, 9.89], [1.85, 7.75, 10.41], [4.66, 8.67, 10.42], [2.43, 0.22, 10.52], [2.8, 5.45, 10.66], [1.18, 3.47, 10.8], [3.0, 2.06, 11.66], [5.91, 7.31, 11.72], [4.83, 0.92, 12.42], [3.05, 9.22, 12.65], [3.58, 4.03, 12.74], [1.25, 5.85, 12.93], [4.08, 6.94, 13.0], [0.08, 3.62, 13.15], [0.62, 8.96, 13.16], [1.72, 1.33, 13.44], [2.97, 5.52, 14.13], [0.0, 0.29, 14.13], [4.22, 9.71, 14.83], [5.32, 2.08, 15.11], [5.86, 7.41, 15.12], [1.86, 4.09, 15.27], [4.69, 5.19, 15.34], [2.35, 7.01, 15.52], [2.89, 1.82, 15.62], [1.11, 10.12, 15.84], [2.97, 8.96, 16.62], [0.0, 3.73, 16.62], [4.83, 7.8, 17.39], [3.05, 5.63, 17.61], [3.58, 0.45, 17.71], [1.25, 2.27, 17.89], [4.08, 3.36, 17.96], [0.08, 0.04, 18.11], [0.62, 5.38, 18.12], [1.72, 8.2, 18.4], [2.97, 1.94, 19.1], [0.0, 7.16, 19.1], [4.22, 6.13, 19.79], [5.32, 8.95, 20.07], [5.86, 3.83, 20.08], [1.86, 0.51, 20.23], [4.69, 1.61, 20.3], [2.35, 3.42, 20.49], [2.89, 8.7, 20.58], [1.11, 6.53, 20.81], [2.97, 5.37, 21.58], [0.0, 0.15, 21.58], [4.83, 4.21, 22.35], [3.05, 2.05, 22.57], [3.58, 7.32, 22.67], [1.25, 9.14, 22.85], [4.08, 10.24, 22.92], [0.08, 6.92, 23.07], [0.62, 1.8, 23.08], [1.72, 4.62, 23.37], [2.97, 8.81, 24.06], [0.0, 3.58, 24.06], [4.22, 2.54, 24.75], [5.32, 5.37, 25.03], [5.86, 0.25, 25.04], [1.86, 7.39, 25.2], [4.69, 8.48, 25.26], [2.35, 10.3, 25.45], [2.89, 5.11, 25.55], [1.11, 2.95, 25.77], [2.97, 1.82, 26.53], [0.02, 7.01, 26.55], [4.72, 0.57, 27.29], [3.03, 8.85, 27.54], [3.55, 3.7, 27.63], [1.3, 5.66, 27.76], [4.2, 6.65, 27.89], [0.08, 3.46, 27.99], [0.58, 8.68, 28.02], [1.61, 1.09, 28.24], [3.04, 5.33, 29.1], [5.87, 10.48, 28.96], [4.16, 9.5, 29.72], [5.17, 1.9, 29.88], [0.01, 7.27, 30.04], [1.69, 3.39, 30.53], [5.16, 4.86, 30.09], [2.49, 7.14, 30.3], [2.84, 1.25, 30.33], [1.11, 9.89, 30.72], [5.71, 3.3, 31.4], [3.9, 6.05, 44.28], [1.88, 7.22, 43.48], [4.79, 7.93, 43.04], [5.81, 5.36, 42.87], [2.9, 4.68, 42.55], [0.88, 3.43, 41.77], [2.95, 7.19, 41.01], [0.01, 6.75, 40.45], [4.79, 4.1, 40.38], [1.86, 4.63, 39.86], [3.9, 6.01, 39.15], [1.86, 7.39, 38.48], [4.82, 7.93, 37.94], [5.93, 5.31, 37.8], [2.94, 4.78, 37.3], [0.9, 3.34, 36.62], [3.1, 7.21, 35.84], [0.07, 6.72, 35.47], [4.77, 4.25, 35.26], [1.89, 4.51, 34.78], [3.63, 5.9, 33.75], [1.7, 7.64, 33.44], [4.87, 7.82, 33.1], [0.12, 5.4, 33.01], [2.63, 4.49, 32.1], [3.9, 0.82, 44.28], [1.88, 1.99, 43.48], [4.79, 2.7, 43.04], [5.81, 0.13, 42.87], [2.9, 9.91, 42.55], [0.88, 8.66, 41.77], [2.95, 1.96, 41.01], [0.01, 1.52, 40.45], [4.79, 9.33, 40.38], [1.86, 9.86, 39.86], [3.9, 0.78, 39.15], [1.86, 2.16, 38.48], [4.82, 2.7, 37.94], [5.93, 0.09, 37.8], [2.98, 10.01, 37.28], [0.99, 8.65, 36.57], [2.95, 2.01, 35.87], [5.76, 1.51, 35.5], [4.84, 9.5, 35.26], [1.87, 10.12, 34.71], [3.76, 10.33, 33.2], [1.35, 2.16, 33.42], [4.12, 2.3, 33.41], [0.18, 10.12, 32.59], [3.01, 8.72, 31.44]], "largest_force_eV_per_A": 0.033}, "notes_on_the_results": {"warnings": ["SrBiO₃'s bare levels, and so the dipole, are those of its partly filled plane, and may be far from a real surface's. So may the line-up, where the crystals hardly bond.", "The joined cell has rearranged, moving an atom of Pd in Pd₄Se by 1.4 Å, and another search could end elsewhere.", "Alone, the slab of Pd₄Se has rearranged, moving an atom of Pd by 1.4 Å. Its bare levels are that slab's, and the work is measured against it."]}, "run_times": ["structure search with the learned potential PET-MAD and D3 (150 atoms): 538 s on 16 vCPUs (AMD EPYC).", "r²SCAN+rVV10 potentials and edges of a bulk crystal in our DFT code (20 atoms): 9 s on 16 vCPUs (AMD EPYC).", "HSE06 band edges of a bulk crystal in our DFT code (20 atoms): 9 s on 60 vCPUs (AMD EPYC).", "r²SCAN+rVV10 relaxation of a slab in our DFT code, 5 runs (50 to 150 atoms): 126 to 628 s each on 16 vCPUs (AMD EPYC, Intel Xeon).", "r²SCAN+rVV10 single point of a slab in our DFT code, 2 runs (150 atoms): 347 to 656 s each on 60 vCPUs (AMD EPYC, Intel Xeon).", "r²SCAN+rVV10 single point of a slab in our DFT code, 3 runs (50 to 100 atoms): 77 to 289 s each on 16 vCPUs (Intel Xeon)."]}